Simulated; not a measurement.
{"material": "F-43m InP(100) on C2/m Sb₂AsS₂(20-1)", "family": "junctions of semiconductors and insulators", "design": {"substrate": "Sb2AsS2", "film": "InP", "fit": 1}, "method": "One abrupt interface between two stoichiometric slabs in vacuum, at 0 K, with the film strained to the substrate. Indices are on the axes of each space group's standard setting. Each crystal was relaxed beforehand in r²SCAN+rVV10 in VASP. The learned potential PET-MAD ranked its faces and endings, and with D3 chose the arrangement, and but for magnetic metals and some other magnets set the film's thinning and inner displacements and each slab's far face, which DFT holds as they are. r²SCAN+rVV10 in our DFT code (PAW, 480 eV, dipole correction) relaxed up to 6 Å on each side of the interface, and the same atoms of each slab alone, for up to three pairs of endings. The values are those of the pair with the highest work of separation less the cost of its two cuts, which is the potential's. Band edges are those of the unstrained bulk crystals in HSE06, plus any spin–orbit shift from r²SCAN in VASP, lined up by the atoms' potentials in each slab's middle, and followed to the interface along any field there.", "check_against_measurements": {"summary": "The valence offsets were compared with published measurements on 103 pairs, whatever face was measured, and the conduction offsets on 40, many of them derived from measured gaps. They were 0.91 and 0.93 eV off (root mean square). Half of the valence offsets were within 0.38 eV, but 19 missed by over 1 eV, and the worst by 3.9 eV. Sorted afterwards, those with a face that is said to be made neutral by a partly filled plane, or with a warning of a field, did no better than predicting no change, and those with a gap of over 6 eV were about 1.2 eV off. The work and the dipole are unchecked. About a fifth of the library was added after this comparison: most of its magnets, ordered alloys and semimetals, every crystal of over 24 atoms, and those with Pr, Nd or a noble gas.", "properties": {"valence offset": {"bar": "missed, with a mean error in a change of 0.92 eV, against a bar of 0.35 and 1.76 for predicting no change", "least_change_taken_as_resolved": "0.95 eV"}, "conduction offset": {"bar": "missed, with a mean error in a change of 0.70 eV, against a bar of 0.35 and 1.42 for predicting no change", "least_change_taken_as_resolved": "0.95 eV"}}}, "known_limit": "Where a line on other endings gives only their values, their warnings weren't printed. Such an ending may have a field, charge in its bands, next to no gap or rearranged atoms, as about half of those in a test of junctions did. Our DFT code often warns that a k-mesh, which is shifted off Γ, lacks the crystal's symmetry. For 107 bulk crystals with that warning, the HSE06 gaps were within 0.1 eV of VASP's. Its effect on the slabs is untested.", "warnings": ["InP's bare levels, and so the dipole, are those of its partly filled plane, and may be far from a real surface's.", "Nothing tests whether the two crystals would react, or whether this interface could be grown. Other faces, endings or oxygen contents can give very different values."], "caution": "Some of these results are doubtful; see the notes after them.", "substrate": {"formula": "Sb2AsS2", "space_group": "C2/m", "lattice_lengths_A": [10.871, 3.943, 12.561], "face": "(20-1)", "cells_in_the_ending": 1, "outer_planes_before_relaxing": "Sb₂AsS, S at 0.5 Å, SbAsS₂ at 2.6 Å, Sb at 2.9 Å", "hse06_gap_eV": 0.61, "r2scan_rvv10_gap_without_spin_orbit_coupling_eV": 0.35, "spin_orbit_coupling_included": true, "bare_ionisation_energy_eV": 4.52, "bare_electron_affinity_eV": 3.92}, "film": {"formula": "InP", "space_group": "F-43m", "lattice_lengths_A": [5.886, 5.886, 5.886], "face": "(100)", "cells_in_the_ending": 2, "outer_planes_before_relaxing": "In, P₂ at 1.5 Å, In₂ at 2.9 Å", "note": "The lattice lengths are the unstrained crystal's, and the bare levels the strained film's.", "hse06_gap_eV": 1.38, "r2scan_rvv10_gap_without_spin_orbit_coupling_eV": 1.06, "spin_orbit_coupling_included": true, "bare_ionisation_energy_eV": 5.07, "bare_electron_affinity_eV": 3.69}, "fit": "8 cells of InP(100) on 3 of Sb₂AsS₂(20-1), with [001] along [010], in 135.3 Å² and 278 atoms; the film is strained by +0.5% and −2.9% in the plane and +1.5% along its normal", "values": {"valence_offset_eV": -0.32, "conduction_offset_eV": 0.45, "work_of_separation_J_per_m2": 0.67, "shortest_distance_across_A": 2.55, "interface_dipole_eV": 0.22, "alignment": "straddling (type I), with the lower conduction edge in Sb₂AsS₂ and the higher valence edge in Sb₂AsS₂"}, "standard_errors": {}, "definitions": {"valence_offset_eV": "The film's valence edge less the substrate's.", "conduction_offset_eV": "The film's conduction edge less the substrate's.", "work_of_separation_J_per_m2": "The energy to part the interface into two relaxed slabs, with the film still strained.", "shortest_distance_across_A": "The shortest distance between an atom of the substrate and one of the film.", "interface_dipole_eV": "How far joining raises the film's levels against the substrate's, from where a common vacuum level puts them."}, "search": ["the learned potential PET-MAD, with D3's dispersion, relaxed 32 placings of 2 pairs of endings, and has a work of separation of 0.68 J/m² for this one", "Sb₂AsS₂ ends, before relaxing and in one cell of its face, in Sb₂AsS, S at 0.5 Å, SbAsS₂ at 2.6 Å, Sb at 2.9 Å", "InP(100) is made neutral by a partly filled outer plane, and ends, before relaxing and in 2 cells of its face, in In, P₂ at 1.5 Å, In₂ at 2.9 Å"], "other_endings": ["in the same DFT with InP ending in P, In₂ at 1.5 Å, P₂ at 2.9 Å, which ranks 0.45 J/m² behind: valence offset −0.42 eV, conduction offset +0.36 eV, dipole +1.17 eV and work of separation 0.56 J/m² (its joined cell's furthest atom, of P, moved 1.70 Å; less sure, for states deep in a bare slab's gap, a rearranged joined cell and a rearranged bare slab)"], "bonding": "shortest distance across 2.55 Å (P–Sb, the film's atom first); contacts within 1.17 times their covalent radii and 0.7 Å of both atoms' shortest: P–Sb 1.5 per nm² at 2.55–2.62 Å, In–S 2.2 per nm² at 2.64–2.74 Å, In–As 1.5 per nm² at 2.65–2.90 Å, In–Sb 0.7 per nm² at 3.00 Å", "structure": {"cell_A": [[-11.83, 0.0, 0.0], [-5.915, -11.437, 0.0], [0.0, 0.0, 64.0]], "symbols": "Sb S As Sb S S Sb As S Sb Sb S As Sb S S Sb As S Sb Sb S As Sb S S Sb As S Sb Sb S As Sb S S Sb As S Sb Sb S As Sb S S Sb As S Sb Sb S As Sb S S Sb As S Sb Sb S As Sb S S Sb As S Sb Sb S As Sb S S Sb As S Sb Sb S As Sb S S Sb As S Sb Sb S As Sb S S Sb As S Sb Sb S As Sb S S Sb As S Sb Sb S As Sb S S Sb As S Sb Sb S As Sb S S Sb As S Sb Sb S As Sb S S Sb As S Sb Sb S As Sb S S Sb As S Sb In P P In In P P In In P P In In P P In In P P In In P P In In P P In In P P In In P P In In P P In In P P In In P P In In P P In In P P In In P P In In P P In In P P In In P P In In P P In In P P In In P P In In P P In In P P In In P P In In P P In In P P In In P P In In P P In In P P In In P P In In P P In In P P In", "substrate_atoms": 150, "positions_from_the_learned_potential_A": [[-11.84, -8.2, 7.68], [-13.8, -11.09, 7.86], [-13.81, -6.39, 7.88], [-1.97, -1.64, 7.88], [-11.83, -3.49, 8.12], [-11.83, -8.93, 10.03], [-13.8, -10.78, 10.27], [-13.81, -6.03, 10.27], [-1.97, -1.34, 10.3], [-11.84, -4.21, 10.5], [-13.8, -8.1, 13.05], [-11.83, -11.0, 13.29], [-11.83, -6.28, 13.3], [-11.83, -1.57, 13.31], [-1.97, -3.41, 13.57], [-13.8, -8.81, 15.45], [-11.83, -10.66, 15.71], [-11.83, -5.95, 15.72], [-11.83, -1.23, 15.73], [-13.8, -4.12, 15.97], [-11.83, -7.99, 18.49], [-13.8, -10.88, 18.73], [-13.8, -6.17, 18.74], [-1.97, -1.45, 18.75], [-11.83, -3.3, 19.01], [-11.83, -8.7, 20.89], [-13.8, -10.55, 21.15], [-13.8, -5.83, 21.15], [-1.97, -1.12, 21.17], [-11.83, -4.01, 21.4], [-13.8, -7.88, 23.92], [-11.83, -10.77, 24.16], [-11.83, -6.05, 24.17], [-11.83, -1.34, 24.18], [-1.97, -3.19, 24.44], [-13.8, -8.59, 26.32], [-11.83, -10.43, 26.58], [-11.83, -5.72, 26.59], [-11.83, -1.0, 26.6], [-13.8, -3.9, 26.84], [-11.76, -7.64, 29.33], [-13.85, -10.8, 29.64], [-13.82, -5.95, 29.5], [-2.06, -1.09, 29.45], [-11.82, -3.17, 29.86], [-11.87, -8.6, 31.74], [-13.88, -10.43, 32.08], [-13.95, -5.74, 31.93], [-1.96, -0.92, 31.9], [-12.02, -3.95, 32.14], [-7.89, -8.2, 7.68], [-9.86, -11.09, 7.86], [-9.86, -6.39, 7.88], [-9.86, -1.64, 7.88], [-7.89, -3.49, 8.12], [-7.89, -8.93, 10.03], [-9.86, -10.78, 10.27], [-9.86, -6.03, 10.27], [-9.86, -1.34, 10.3], [-7.89, -4.21, 10.5], [-9.86, -8.1, 13.05], [-7.89, -11.0, 13.29], [-7.89, -6.28, 13.3], [-7.89, -1.57, 13.31], [-9.86, -3.41, 13.57], [-9.86, -8.81, 15.45], [-7.89, -10.66, 15.71], [-7.89, -5.95, 15.72], [-7.89, -1.23, 15.73], [-9.86, -4.12, 15.97], [-7.89, -7.99, 18.49], [-9.86, -10.88, 18.73], [-9.86, -6.17, 18.74], [-9.86, -1.45, 18.75], [-7.89, -3.3, 19.01], [-7.89, -8.7, 20.89], [-9.86, -10.55, 21.15], [-9.86, -5.83, 21.15], [-9.86, -1.12, 21.17], [-7.89, -4.01, 21.4], [-9.86, -7.88, 23.92], [-7.89, -10.77, 24.16], [-7.89, -6.05, 24.17], [-7.89, -1.34, 24.18], [-9.86, -3.19, 24.44], [-9.86, -8.59, 26.32], [-7.89, -10.43, 26.58], [-7.89, -5.72, 26.59], [-7.89, -1.0, 26.6], [-9.86, -3.9, 26.84], [-7.84, -7.78, 29.53], [-9.79, -10.64, 29.58], [-9.75, -5.9, 29.86], [-9.73, -1.46, 29.63], [-7.87, -3.11, 29.99], [-7.78, -8.44, 31.96], [-9.75, -10.44, 32.06], [-10.02, -5.69, 32.31], [-9.86, -0.99, 32.12], [-8.17, -4.16, 33.61], [-15.78, -8.2, 7.68], [-5.92, -11.09, 7.86], [-5.92, -6.39, 7.88], [-5.91, -1.64, 7.88], [-3.94, -3.49, 8.12], [-15.77, -8.93, 10.03], [-5.92, -10.78, 10.27], [-5.92, -6.03, 10.27], [-5.91, -1.34, 10.3], [-3.95, -4.21, 10.5], [-5.92, -8.1, 13.05], [-15.77, -11.0, 13.29], [-3.94, -6.28, 13.3], [-3.94, -1.57, 13.31], [-5.92, -3.41, 13.57], [-5.92, -8.81, 15.45], [-15.77, -10.66, 15.71], [-3.94, -5.95, 15.72], [-3.94, -1.23, 15.73], [-5.92, -4.12, 15.97], [-15.77, -7.99, 18.49], [-5.92, -10.88, 18.73], [-5.92, -6.17, 18.74], [-5.92, -1.45, 18.75], [-3.94, -3.3, 19.01], [-15.77, -8.7, 20.89], [-5.92, -10.55, 21.15], [-5.92, -5.83, 21.15], [-5.92, -1.12, 21.17], [-3.94, -4.01, 21.4], [-5.92, -7.88, 23.92], [-15.77, -10.77, 24.16], [-3.94, -6.05, 24.17], [-3.94, -1.34, 24.18], [-5.92, -3.19, 24.44], [-5.92, -8.59, 26.32], [-15.77, -10.43, 26.58], [-3.94, -5.72, 26.59], [-3.94, -1.0, 26.6], [-5.92, -3.9, 26.84], [-15.73, -7.82, 29.22], [-5.96, -10.65, 29.51], [-5.85, -5.99, 29.61], [-6.03, -1.51, 29.48], [-3.96, -3.11, 29.62], [-15.75, -8.56, 31.61], [-5.91, -10.38, 31.92], [-5.93, -5.35, 31.94], [-5.83, -0.9, 31.96], [-3.86, -3.67, 32.12], [-8.69, -4.58, 56.32], [-12.92, -8.62, 56.08], [-10.4, -6.24, 56.08], [-8.71, -7.44, 54.49], [-11.67, -4.58, 54.53], [-13.14, -6.0, 53.0], [-10.19, -8.89, 53.0], [-8.71, -4.58, 51.52], [-11.66, -7.44, 51.52], [-13.14, -8.87, 50.03], [-10.19, -6.01, 50.03], [-8.71, -7.44, 48.54], [-11.66, -4.58, 48.54], [-13.14, -6.01, 47.04], [-10.19, -8.87, 47.04], [-8.71, -4.58, 45.55], [-11.66, -7.44, 45.55], [-13.14, -8.87, 44.06], [-10.19, -6.01, 44.06], [-8.71, -7.44, 42.56], [-11.66, -4.58, 42.56], [-13.14, -6.01, 41.07], [-10.19, -8.87, 41.07], [-8.71, -4.58, 39.58], [-11.66, -7.44, 39.58], [-13.17, -8.84, 38.08], [-10.17, -6.05, 38.13], [-8.8, -7.54, 36.6], [-11.66, -10.28, 36.62], [-13.23, -5.85, 34.99], [-10.02, -9.12, 35.04], [-11.52, -7.41, 34.08], [-2.78, -4.58, 56.32], [-7.0, -8.62, 56.08], [-4.48, -6.24, 56.08], [-14.62, -7.44, 54.49], [-5.75, -4.58, 54.53], [-7.23, -6.0, 53.0], [-16.1, -8.89, 53.0], [-2.79, -4.58, 51.52], [-5.75, -7.44, 51.52], [-7.23, -8.87, 50.03], [-4.27, -6.01, 50.03], [-14.62, -7.44, 48.54], [-5.75, -4.58, 48.54], [-7.23, -6.01, 47.04], [-16.1, -8.87, 47.04], [-2.79, -4.58, 45.55], [-5.75, -7.44, 45.55], [-7.23, -8.87, 44.06], [-4.27, -6.01, 44.06], [-14.62, -7.44, 42.56], [-5.75, -4.58, 42.56], [-7.23, -6.01, 41.07], [-16.1, -8.87, 41.07], [-2.79, -4.58, 39.58], [-5.75, -7.44, 39.58], [-7.22, -8.87, 38.08], [-4.22, -6.07, 38.09], [-14.62, -7.47, 36.45], [-5.76, -10.23, 36.49], [-7.31, -5.95, 35.21], [-16.03, -8.97, 34.91], [-5.59, -7.23, 33.78], [-14.61, -10.29, 56.32], [-12.92, -2.9, 56.08], [-10.4, -0.52, 56.08], [-8.71, -1.72, 54.49], [-5.75, -10.3, 54.53], [-1.31, -0.29, 53.0], [-10.19, -3.17, 53.0], [-14.62, -10.3, 51.52], [-11.66, -1.73, 51.52], [-13.14, -3.16, 50.03], [-10.19, -0.3, 50.03], [-8.71, -1.73, 48.54], [-5.75, -10.3, 48.54], [-1.31, -0.3, 47.04], [-10.19, -3.16, 47.04], [-14.62, -10.3, 45.55], [-11.66, -1.73, 45.55], [-13.14, -3.16, 44.06], [-10.19, -0.3, 44.06], [-8.71, -1.73, 42.56], [-5.75, -10.3, 42.56], [-1.31, -0.3, 41.07], [-10.19, -3.16, 41.07], [-14.62, -10.3, 39.58], [-11.66, -1.73, 39.58], [-13.15, -3.14, 38.08], [-10.26, -0.22, 38.11], [-8.68, -1.61, 36.74], [-11.73, -4.72, 36.67], [-1.37, -0.17, 34.95], [-9.98, -3.34, 35.35], [-11.52, -1.8, 34.16], [-8.69, -10.29, 56.32], [-7.0, -2.9, 56.08], [-4.48, -0.52, 56.08], [-2.79, -1.72, 54.49], [-11.67, -10.3, 54.53], [-7.23, -0.29, 53.0], [-4.27, -3.17, 53.0], [-8.71, -10.3, 51.52], [-5.75, -1.73, 51.52], [-7.23, -3.16, 50.03], [-4.27, -0.3, 50.03], [-2.79, -1.73, 48.54], [-11.66, -10.3, 48.54], [-7.23, -0.3, 47.04], [-4.27, -3.16, 47.04], [-8.71, -10.3, 45.55], [-5.75, -1.73, 45.55], [-7.23, -3.16, 44.06], [-4.27, -0.3, 44.06], [-2.79, -1.73, 42.56], [-11.66, -10.3, 42.56], [-7.23, -0.3, 41.07], [-4.27, -3.16, 41.07], [-8.71, -10.3, 39.58], [-5.75, -1.73, 39.58], [-7.22, -3.15, 38.14], [-4.25, -0.33, 38.07], [-2.75, -1.72, 36.49], [-5.7, -4.59, 36.71], [-7.49, -0.04, 35.15], [-4.19, -3.37, 35.06], [-5.99, -1.81, 34.4]], "relaxed_positions_A": [[-11.84, -8.2, 7.68], [-13.8, -11.09, 7.86], [-13.81, -6.39, 7.88], [-1.97, -1.64, 7.88], [-11.83, -3.49, 8.12], [-11.83, -8.93, 10.03], [-13.8, -10.78, 10.27], [-13.81, -6.03, 10.27], [-1.97, -1.34, 10.3], [-11.84, -4.21, 10.5], [-13.8, -8.1, 13.05], [-11.83, -11.0, 13.29], [-11.83, -6.28, 13.3], [-11.83, -1.57, 13.31], [-1.97, -3.41, 13.57], [-13.8, -8.81, 15.45], [-11.83, -10.66, 15.71], [-11.83, -5.95, 15.72], [-11.83, -1.23, 15.73], [-13.8, -4.12, 15.97], [-11.83, -7.99, 18.49], [-13.8, -10.88, 18.73], [-13.8, -6.17, 18.74], [-1.97, -1.45, 18.75], [-11.83, -3.3, 19.01], [-11.83, -8.7, 20.89], [-13.8, -10.55, 21.15], [-13.8, -5.83, 21.15], [-1.97, -1.12, 21.17], [-11.83, -4.01, 21.4], [-13.8, -7.88, 23.92], [-11.83, -10.77, 24.16], [-11.83, -6.05, 24.17], [-11.83, -1.34, 24.18], [-1.97, -3.19, 24.44], [-13.8, -8.59, 26.32], [-11.83, -10.43, 26.58], [-11.83, -5.72, 26.59], [-11.83, -1.0, 26.6], [-13.8, -3.9, 26.84], [-11.76, -7.63, 29.39], [-13.85, -10.8, 29.66], [-13.82, -5.93, 29.52], [-2.05, -1.07, 29.45], [-11.81, -3.17, 29.89], [-11.89, -8.58, 31.76], [-13.9, -10.42, 32.11], [-13.96, -5.75, 31.96], [-1.98, -0.92, 31.91], [-12.03, -3.94, 32.18], [-7.89, -8.2, 7.68], [-9.86, -11.09, 7.86], [-9.86, -6.39, 7.88], [-9.86, -1.64, 7.88], [-7.89, -3.49, 8.12], [-7.89, -8.93, 10.03], [-9.86, -10.78, 10.27], [-9.86, -6.03, 10.27], [-9.86, -1.34, 10.3], [-7.89, -4.21, 10.5], [-9.86, -8.1, 13.05], [-7.89, -11.0, 13.29], [-7.89, -6.28, 13.3], [-7.89, -1.57, 13.31], [-9.86, -3.41, 13.57], [-9.86, -8.81, 15.45], [-7.89, -10.66, 15.71], [-7.89, -5.95, 15.72], [-7.89, -1.23, 15.73], [-9.86, -4.12, 15.97], [-7.89, -7.99, 18.49], [-9.86, -10.88, 18.73], [-9.86, -6.17, 18.74], [-9.86, -1.45, 18.75], [-7.89, -3.3, 19.01], [-7.89, -8.7, 20.89], [-9.86, -10.55, 21.15], [-9.86, -5.83, 21.15], [-9.86, -1.12, 21.17], [-7.89, -4.01, 21.4], [-9.86, -7.88, 23.92], [-7.89, -10.77, 24.16], [-7.89, -6.05, 24.17], [-7.89, -1.34, 24.18], [-9.86, -3.19, 24.44], [-9.86, -8.59, 26.32], [-7.89, -10.43, 26.58], [-7.89, -5.72, 26.59], [-7.89, -1.0, 26.6], [-9.86, -3.9, 26.84], [-7.83, -7.77, 29.58], [-9.79, -10.62, 29.59], [-9.74, -5.89, 29.91], [-9.73, -1.44, 29.66], [-7.85, -3.09, 30.01], [-7.76, -8.43, 32.0], [-9.78, -10.48, 32.07], [-10.01, -5.67, 32.36], [-9.84, -1.02, 32.16], [-8.16, -4.15, 33.63], [-15.78, -8.2, 7.68], [-5.92, -11.09, 7.86], [-5.92, -6.39, 7.88], [-5.91, -1.64, 7.88], [-3.94, -3.49, 8.12], [-15.77, -8.93, 10.03], [-5.92, -10.78, 10.27], [-5.92, -6.03, 10.27], [-5.91, -1.34, 10.3], [-3.95, -4.21, 10.5], [-5.92, -8.1, 13.05], [-15.77, -11.0, 13.29], [-3.94, -6.28, 13.3], [-3.94, -1.57, 13.31], [-5.92, -3.41, 13.57], [-5.92, -8.81, 15.45], [-15.77, -10.66, 15.71], [-3.94, -5.95, 15.72], [-3.94, -1.23, 15.73], [-5.92, -4.12, 15.97], [-15.77, -7.99, 18.49], [-5.92, -10.88, 18.73], [-5.92, -6.17, 18.74], [-5.92, -1.45, 18.75], [-3.94, -3.3, 19.01], [-15.77, -8.7, 20.89], [-5.92, -10.55, 21.15], [-5.92, -5.83, 21.15], [-5.92, -1.12, 21.17], [-3.94, -4.01, 21.4], [-5.92, -7.88, 23.92], [-15.77, -10.77, 24.16], [-3.94, -6.05, 24.17], [-3.94, -1.34, 24.18], [-5.92, -3.19, 24.44], [-5.92, -8.59, 26.32], [-15.77, -10.43, 26.58], [-3.94, -5.72, 26.59], [-3.94, -1.0, 26.6], [-5.92, -3.9, 26.84], [-15.74, -7.8, 29.23], [-5.97, -10.65, 29.54], [-5.85, -5.97, 29.62], [-6.03, -1.46, 29.5], [-3.97, -3.09, 29.62], [-15.76, -8.55, 31.61], [-5.93, -10.38, 31.95], [-5.94, -5.36, 31.96], [-5.84, -0.9, 31.98], [-3.87, -3.68, 32.12], [-8.69, -4.58, 56.33], [-12.92, -8.63, 56.1], [-10.4, -6.25, 56.1], [-8.71, -7.45, 54.51], [-11.67, -4.59, 54.54], [-13.14, -6.01, 53.02], [-10.18, -8.89, 53.02], [-8.71, -4.59, 51.54], [-11.66, -7.45, 51.54], [-13.14, -8.88, 50.04], [-10.18, -6.02, 50.04], [-8.71, -7.45, 48.55], [-11.66, -4.59, 48.55], [-13.14, -6.02, 47.06], [-10.18, -8.88, 47.06], [-8.71, -4.59, 45.56], [-11.66, -7.45, 45.56], [-13.14, -8.88, 44.07], [-10.18, -6.02, 44.07], [-8.71, -7.45, 42.58], [-11.66, -4.59, 42.58], [-13.14, -6.02, 41.08], [-10.18, -8.88, 41.08], [-8.71, -4.59, 39.59], [-11.66, -7.45, 39.59], [-13.17, -8.84, 38.08], [-10.17, -6.05, 38.14], [-8.81, -7.55, 36.62], [-11.67, -10.28, 36.63], [-13.24, -5.85, 34.97], [-9.99, -9.15, 35.05], [-11.5, -7.42, 34.13], [-2.78, -4.58, 56.33], [-7.0, -8.63, 56.1], [-4.48, -6.25, 56.1], [-14.62, -7.45, 54.51], [-5.75, -4.59, 54.54], [-7.23, -6.01, 53.02], [-16.1, -8.89, 53.02], [-2.79, -4.59, 51.54], [-5.75, -7.45, 51.54], [-7.23, -8.88, 50.04], [-4.27, -6.02, 50.04], [-14.62, -7.45, 48.55], [-5.75, -4.59, 48.55], [-7.23, -6.02, 47.06], [-16.1, -8.88, 47.06], [-2.79, -4.59, 45.56], [-5.75, -7.45, 45.56], [-7.23, -8.88, 44.07], [-4.27, -6.02, 44.07], [-14.62, -7.45, 42.58], [-5.75, -4.59, 42.58], [-7.23, -6.02, 41.08], [-16.1, -8.88, 41.08], [-2.79, -4.59, 39.59], [-5.75, -7.45, 39.59], [-7.22, -8.87, 38.08], [-4.22, -6.08, 38.09], [-14.63, -7.48, 36.45], [-5.75, -10.24, 36.5], [-7.32, -5.96, 35.21], [-16.01, -9.0, 34.89], [-5.61, -7.25, 33.79], [-14.61, -10.3, 56.33], [-12.92, -2.91, 56.1], [-10.4, -0.53, 56.1], [-8.71, -1.73, 54.51], [-5.75, -10.3, 54.54], [-1.31, -0.29, 53.02], [-10.18, -3.17, 53.02], [-14.62, -10.31, 51.54], [-11.66, -1.73, 51.54], [-13.14, -3.16, 50.04], [-10.18, -0.3, 50.04], [-8.71, -1.73, 48.55], [-5.75, -10.31, 48.55], [-1.31, -0.3, 47.06], [-10.18, -3.16, 47.06], [-14.62, -10.31, 45.56], [-11.66, -1.73, 45.56], [-13.14, -3.16, 44.07], [-10.18, -0.3, 44.07], [-8.71, -1.73, 42.58], [-5.75, -10.31, 42.58], [-1.31, -0.3, 41.08], [-10.18, -3.16, 41.08], [-14.62, -10.31, 39.59], [-11.66, -1.73, 39.59], [-13.15, -3.14, 38.08], [-10.26, -0.23, 38.11], [-8.67, -1.62, 36.75], [-11.74, -4.73, 36.68], [-1.38, -0.16, 34.94], [-9.97, -3.36, 35.35], [-11.51, -1.79, 34.19], [-8.69, -10.3, 56.33], [-7.0, -2.91, 56.1], [-4.48, -0.53, 56.1], [-2.79, -1.73, 54.51], [-11.67, -10.3, 54.54], [-7.23, -0.29, 53.02], [-4.27, -3.17, 53.02], [-8.71, -10.31, 51.54], [-5.75, -1.73, 51.54], [-7.23, -3.16, 50.04], [-4.27, -0.3, 50.04], [-2.79, -1.73, 48.55], [-11.66, -10.31, 48.55], [-7.23, -0.3, 47.06], [-4.27, -3.16, 47.06], [-8.71, -10.31, 45.56], [-5.75, -1.73, 45.56], [-7.23, -3.16, 44.07], [-4.27, -0.3, 44.07], [-2.79, -1.73, 42.58], [-11.66, -10.31, 42.58], [-7.23, -0.3, 41.08], [-4.27, -3.16, 41.08], [-8.71, -10.31, 39.59], [-5.75, -1.73, 39.59], [-7.22, -3.15, 38.14], [-4.25, -0.33, 38.07], [-2.75, -1.71, 36.5], [-5.7, -4.6, 36.71], [-7.5, -0.03, 35.14], [-4.18, -3.38, 35.05], [-5.98, -1.8, 34.46]], "largest_force_eV_per_A": 0.047}, "notes_on_the_results": {"warnings": ["The joined cell has rearranged, moving an atom of Sb in Sb₂AsS₂ by 1.4 Å, and another search could end elsewhere."]}, "run_times": ["structure search with the learned potential PET-MAD and D3 (278 atoms): 564 s on 16 vCPUs (AMD EPYC).", "r²SCAN+rVV10 potentials and edges of a bulk crystal in our DFT code, 2 runs (2 to 10 atoms): 7 to 13 s each on 16 vCPUs (AMD EPYC, Intel Xeon).", "HSE06 band edges of a bulk crystal in our DFT code, 2 runs (2 to 10 atoms): 13 to 19 s each on 16 vCPUs (AMD EPYC, Intel Xeon).", "r²SCAN+rVV10 relaxation of a slab in our DFT code, 6 runs (128 to 278 atoms): 141 to 3,858 s each on 16 vCPUs (AMD EPYC, Intel Xeon).", "r²SCAN+rVV10 single point of a slab in our DFT code, 5 runs (128 to 278 atoms): 69 to 526 s each on 16 vCPUs (AMD EPYC)."]}